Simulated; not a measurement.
{"material": "amorphous Ge₂₀Si₁₉S₄₀.₉Te₂₀.₁", "family": "chalcogenide glasses", "design": {"Ge": 20, "As": 0, "Sb": 0, "Si": 19, "Ga": 0, "chalcogens": {"S": 67, "Te": 33}}, "nominal_atomic_percent": {"Ge": 20, "Si": 19, "S": 40.87, "Te": 20.13}, "method": "One small cell of this glass, which a learned potential quenched from the melt. r²SCAN-D3 in the DFT code relaxed the atoms without spin, in a cell whose volume the potential had set, and HSE06 was run on the result. A gap lies between a cell's highest filled and lowest empty levels at Γ. The gap without tail states leaves about four orbitals per hundred atoms out of each band. The formation energy is from the elements' crystals, with no correction. The quench is many orders of magnitude faster than any real melt's, and the glass has no hydrogen or pores, so a deposited film may be denser or lighter. This composition may crystallise or unmix when it is really melted. In tests r²SCAN-D3 lowered the potential's resting cells by 20 to 75 meV/atom, so the potential's structures are approximate.", "check_against_measurements": "None of these values has been checked against measurements.", "atoms_in_the_cell": {"Ge": 16, "S": 33, "Si": 15, "Te": 16}, "shows_crystalline_order": false, "formation_energy_ev_per_atom": -0.33, "r2scan_gap_ev": 1.069, "r2scan_gap_without_tail_states_ev": 1.808, "hse06_gap_ev": 1.518, "hse06_gap_without_tail_states_ev": 2.262, "relaxation": {"converged": true, "steps": 16, "energy_change_ev": -1.365, "largest_force_left_ev_per_angstrom": 0.048}, "structure_from_the_learned_potential": {"cubic_cell_side_angstrom": 13.623, "positions_angstrom": {"Ge": [[3.298, 8.527, 1.231], [10.401, 2.417, 3.352], [11.89, 0.2, 6.27], [7.824, 10.791, 8.259], [6.467, 9.958, 0.447], [2.977, 3.927, 5.397], [3.252, 10.523, 2.669], [13.215, 5.044, 4.035], [13.356, 2.148, 5.65], [6.148, 6.873, 2.931], [4.509, 3.886, 1.487], [7.639, 10.979, 12.071], [4.047, 12.855, 12.873], [7.51, 13.546, 3.27], [3.343, 0.289, 4.508], [9.874, 5.334, 5.559]], "S": [[7.334, 1.982, 7.91], [8.442, 5.165, 9.423], [10.489, 2.504, 8.33], [8.289, 2.486, 11.255], [12.775, 1.432, 12.297], [4.883, 3.358, 10.068], [1.443, 11.007, 8.034], [9.004, 9.342, 6.8], [3.13, 10.252, 4.934], [9.606, 13.574, 5.963], [2.1, 3.749, 12.484], [12.88, 12.01, 5.332], [12.652, 4.22, 6.18], [4.684, 4.179, 6.997], [1.607, 0.718, 0.653], [6.868, 4.774, 1.952], [8.83, 3.141, 5.168], [1.416, 8.613, 13.594], [6.563, 9.941, 4.33], [1.153, 11.313, 2.34], [4.833, 8.654, 13.217], [4.133, 6.747, 9.274], [0.225, 11.703, 12.536], [1.654, 4.698, 8.878], [5.592, 9.47, 7.391], [2.371, 0.998, 10.8], [1.589, 7.635, 6.909], [12.222, 9.491, 7.711], [0.909, 8.068, 10.05], [9.52, 5.204, 12.997], [6.41, 5.579, 12.232], [12.082, 13.27, 1.659], [12.225, 13.044, 8.381]], "Si": [[5.061, 10.706, 5.665], [2.058, 6.8, 8.804], [0.417, 10.364, 0.594], [1.252, 1.789, 12.436], [3.64, 2.556, 11.577], [8.163, 4.61, 11.458], [13.38, 13.484, 13.616], [0.627, 9.053, 8.178], [7.157, 8.766, 6.026], [9.155, 1.811, 6.836], [3.781, 4.693, 8.812], [10.695, 11.83, 0.88], [8.628, 3.041, 9.233], [7.702, 5.867, 0.27], [13.084, 11.414, 7.357]], "Te": [[5.187, 12.157, 1.775], [3.36, 6.354, 2.725], [8.557, 1.639, 1.565], [5.841, 12.369, 10.857], [4.817, 2.531, 3.843], [8.993, 11.354, 2.625], [8.267, 8.098, 1.376], [10.635, 5.163, 2.928], [9.725, 12.576, 12.319], [8.253, 9.152, 10.358], [11.677, 9.497, 0.869], [5.291, 13.119, 6.24], [2.078, 1.553, 6.67], [5.326, 1.669, 13.236], [7.118, 6.33, 5.446], [0.224, 2.575, 3.142]]}}, "structure_relaxed_by_dft": {"cubic_cell_side_angstrom": 13.623, "positions_angstrom": {"Ge": [[3.195, 8.2, 1.227], [10.304, 2.865, 3.857], [11.886, 0.341, 6.19], [7.934, 10.698, 8.398], [6.439, 9.645, 0.292], [3.014, 3.926, 5.554], [3.263, 10.349, 2.431], [13.063, 5.386, 4.124], [13.207, 2.39, 5.444], [5.848, 7.024, 3.05], [4.41, 4.068, 1.477], [7.435, 10.725, 11.935], [4.003, 12.827, 12.803], [8.053, 13.623, 3.554], [3.054, 0.39, 4.301], [9.236, 5.497, 5.971]], "S": [[7.422, 1.784, 8.419], [8.64, 5.107, 9.74], [10.527, 2.643, 8.299], [8.665, 2.466, 11.59], [12.96, 1.073, 11.722], [5.033, 3.689, 10.38], [1.629, 11.188, 7.734], [8.877, 9.179, 6.799], [3.059, 10.297, 4.659], [9.562, 0.16, 5.95], [2.05, 3.626, 12.37], [12.862, 12.218, 5.144], [12.666, 4.367, 6.236], [4.75, 3.664, 7.108], [1.507, 0.653, 0.473], [6.713, 4.917, 2.208], [8.314, 3.297, 5.454], [1.337, 8.251, 13.589], [6.513, 10.054, 4.281], [1.221, 11.181, 2.067], [4.806, 8.238, 13.285], [4.431, 6.744, 8.937], [0.395, 11.443, 12.269], [1.838, 4.81, 8.79], [5.437, 9.723, 7.305], [2.715, 0.922, 10.728], [1.775, 7.702, 6.692], [12.459, 9.582, 7.512], [1.324, 8.293, 9.84], [9.618, 5.169, 13.449], [6.584, 5.554, 12.46], [12.085, 13.128, 1.235], [12.331, 13.144, 8.254]], "Si": [[4.949, 10.868, 5.507], [2.336, 6.892, 8.589], [0.415, 10.134, 0.373], [1.315, 1.64, 12.214], [3.797, 2.558, 11.636], [8.38, 4.586, 11.8], [13.45, 13.248, 13.259], [0.885, 9.193, 7.947], [6.979, 8.881, 6.016], [8.979, 1.963, 6.98], [3.971, 4.653, 8.772], [10.612, 11.59, 0.871], [8.802, 2.97, 9.539], [7.752, 5.921, 0.578], [13.218, 11.558, 7.147]], "Te": [[5.351, 11.741, 1.544], [3.036, 6.227, 2.917], [9.015, 1.762, 1.839], [5.58, 11.985, 10.74], [4.669, 2.606, 3.782], [9.428, 11.359, 3.026], [8.283, 8.229, 1.55], [10.263, 5.587, 3.439], [9.182, 12.526, 12.638], [8.338, 8.946, 10.314], [11.713, 9.311, 0.7], [5.005, 13.259, 6.081], [1.845, 1.561, 6.491], [5.323, 1.59, 13.349], [6.592, 6.433, 5.614], [13.52, 2.916, 2.965]]}}, "run_times": ["a learned potential's quench at 0.5 K/ps in LAMMPS, 4 melts to a run, 4 runs (399 to 401 atoms): 6,663 to 7,949 s each on 4 vCPUs (AMD EPYC).", "a learned potential's quench of 6 small cells in LAMMPS (80 atoms): 302 s on 4 vCPUs (AMD EPYC).", "r²SCAN-D3 relaxation, 6 runs (79 to 81 atoms): 95 to 273 s each on 16 vCPUs (AMD EPYC).", "r²SCAN-D3 single point, 6 runs (79 to 81 atoms): 10 to 16 s each on 16 vCPUs (AMD EPYC, Intel Xeon).", "HSE06 single point, 6 runs (79 to 81 atoms): 24 to 46 s each on 16 vCPUs (AMD EPYC, Intel Xeon)."]}